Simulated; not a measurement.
{"film": "amorphous In–Ga–Zn oxide (In:Ga:Zn = 1:2:1)", "defect": "one F in place of an O", "series": "F atoms in place of O in amorphous In–Ga–Zn oxide (In:Ga:Zn = 1:2:1), from site to site", "method": "Plane-wave PAW DFT in our DFT code, at the one k-point (¼, ¼, ¼) and at the film's own fixed lattice. r²SCAN found the structures, with the middle of a smooth cutoff at 330 eV in the searches and then at 540 eV. HSE06, DD-PBE0 and HISS are single points at those structures, at 510 eV. DD-PBE0 has 1/ε∞ = 0.287 of exact exchange, by the film's calculated ε∞, and HISS is a double range-separated hybrid. An even number of electrons was relaxed without spin, and then tested for a lower magnetic state in r²SCAN, but not in the hybrids. \"HSE06, relaxed\" is no single point, but has each structure converged again in HSE06. At each charge DFT relaxed starting structures about the site. Where a first round of those gave a form of the wanted sort, with an even number of electrons, a learned potential proposed more. The lowest form of that sort was taken, which needn't be the lowest in the cell. Where hops were searched, it then settled, step by step, into any lower minimum that it reaches with its charge kept, either over less than 0.2 eV or, if that minimum is no hop away, by a way no higher than its lowest hop. The film wasn't annealed about it. At +1 it's the ion F⁻ at the chosen O's site, or within 2.5 Å of it. At −1, r²SCAN searched for a form that traps two further electrons on metals, of which one lies within 4.2 Å of that site or of the ion. Where there is none, or the level (+1/−1) lies over the conduction edge, it's a shallow donor as far as this search shows, and any such trap is at most metastable. Its starts had the ion at or beside its site, so that form and level are for an ion that has had no time to diffuse away. Parting into a neutral vacancy and a distant ion is often lower, and is estimated apart, where both were calculated. That adds the vacancy's formation energy to that of the added ion that is its cell's lowest in r²SCAN, with no interaction or barrier. Charge 0 wasn't searched, since all three traps of one electron that we tested gave it to the band in a larger cell. A hop moves the defect by over 1.5 Å, or changes which anions are bonded to each other. It keeps its charge all the way, and in r²SCAN has a barrier back of at least 0.15 eV. Ways on which the charge leaves for a band weren't aimed at, and don't count. A move of under 2.5 Å counts only if the ion both loses a metal and gains one. Changing places with an O was hardly searched. A hop may only cross the void that it's in, and leaving that can take several times as much, so the lowest doesn't show how mobile it is. Its hops were aimed at places between the film's atoms. Most leave its own site vacant, though an O may move in. Those by way of a second vacancy, which may be far lower, weren't searched. A hop's barrier is r²SCAN's highest saddle over the start, with no zero-point energy or correction for images. Where it has several, those within 0.1 eV of that one were tested too, and some lower ones, as where its prefactor is large. Its rate adds the waiting time over any of them that lengthens the wait by a quarter or more in some method. An untested one may still be the slowest. A rate is along that one way, and counts no time in any minimum but the start. A hop's end may fall further. A single hop may be undone, so these aren't the activation energies of diffusion. Climbing-image nudged elastic bands (NEBs) ran towards the likeliest neighbouring minima. A saddle was sought at each hump, and any that converged was relaxed down both sides, until saddles, or NEBs with no hump, joined the two ends, or a few rounds had run. The lowest hops found are given, with each sort of end in turn. Rates are from harmonic transition-state theory with quantum modes and no thermal expansion, times Skodje and Truhlar's tunnelling factor for a parabolic barrier. A prefactor is one saddle's rate divided by exp(−barrier/kT), so it includes the zero-point energy, which the barrier leaves out. Every method's rate has r²SCAN's prefactor, in which any other mode within 15 cm⁻¹ of zero counts as 15. The modes are the whole cell's, at the lower cutoff. Structures and charges are r²SCAN's. A way that was still unjoined after a few rounds of NEBs was dropped, unless those put it under every joined hop, in which case more were run. In, Ga and Zn count as bonded to O, F or N within 2.65, 2.35 and 2.5 Å, and to Cl within 0.35 more. Two anions are bonded within 2.1 Å, or 2.3 with Cl. A metal's count of O leaves out an added O₂. Its bond to O is broken or made if it passes that length by 0.15 Å on both sides.", "film's_making": "The film is modelled by 8 cubic, periodic and stoichiometric cells of 171 atoms, with no surface and no hydrogen of their own. A learned potential cooled each from a melt, at 10 K/ps from 1,900 to 700 K, at no pressure. r²SCAN relaxed the cells to zero pressure, though a cube keeps a shear stress of about 1 GPa, and aged them: it put a vacancy (neutral, and +2) or a proton at each O, or a hydride beside each metal atom, relaxed, undid that and relaxed again, and kept any form that was over 0.04 eV lower with no O–O or metal–metal bond. A wider search can still find lower ones. A sputtered or ALD film isn't made so, and its structure may differ.", "known_errors": "At 14 sites of seven such defects in two compositions, r²SCAN's search was repeated with about twice the starts and paths. Two, of F and Cl in an O's place, found lower starts and hadn't ended. Of the others' 14 lowest barriers, eight stayed within 0.05 eV, and six fell, by 3 to 23%, so a lower hop is often missed. Converged again in cells four times as large, in r²SCAN at the lower cutoff, 13 barriers moved by 0.06 eV (root mean square; 4% of their mean), and one of them by about 20%. Another, which moves 26 atoms, didn't converge there. At the same structures, 94 r²SCAN barriers, none of them O₂'s, differed in VASP by 0.05 eV (root mean square; 4% of their mean), and the oxide ion's by 9%. Against the RPA at the same structures, 131 barriers of F, Cl, N₂ and the oxide ion differed by 8% in r²SCAN, 4% in HSE06, 5% in DD-PBE0 and 14% in HISS (root mean squares, over their mean of 1.3 eV). These defects' prefactors weren't tested, and nor was the harmonic approximation.", "lab_check": "We know of no measured barrier or rate that is surely this defect's, so these values are unchecked.", "cell": {"atoms": "In18 Ga36 Zn18 O99", "side_Å": 12.83, "film's_density_g/cm³": 5.66}, "site": "cell 3, site 118 (InGaZn), an O that was chosen at random, apart from its cell's others", "charges": [{"charge": "+1", "start": {"it_is": "a fluoride ion", "its_anions": [{"atom": "F", "its_metals_(and_how_many_O_each_has)": "Ga at 1.89 Å (3 O), Zn at 2.03 Å (4 O)", "Bader_charge_e": -0.79}]}, "search": "36 relaxations at neighbouring places, 38 NEBs and 33 saddles, some of which may be the same", "hops": [{"hop": "F moves to another place", "its_move_Å": 4.56, "its_metals": {"kept": "none", "lost": "GaZn", "gained": "Ga2"}, "from_its_site_at_the_start_and_the_end_Å": [0.1, 4.6], "an_O_ends_within_1_Å_of_where_it_was": false, "saddles_on_the_way": 5, "film's_change": {"furthest_move": "F by 4.56 Å", "move_over_0.5_Å": "1 F, 4 O and 1 Ga", "bonds_broken": "1 In–O and 1 Ga–O", "bonds_made": "1 In–O, 1 Ga–O and 1 Zn–O"}, "saddle": {"its_unstable_mode_moves_most": "F", "its_anions": [{"atom": "F", "its_metals_(and_how_many_O_each_has)": "Ga at 1.90 Å (4 O), Ga at 2.15 Å (4 O)", "Bader_charge_e": -0.81}], "atoms_within_3.5_Å_of_the_moving_F_xyz": "F 0.00 0.00 0.00; Ga 0.18 -1.61 -0.98; Ga -0.98 1.56 1.11; O 0.76 2.11 1.15; O 2.04 -1.04 -1.07; O -1.55 -2.04 -0.31; O -1.32 0.28 2.41; Zn -2.12 -1.22 1.37; O -2.45 1.39 0.03; Ga 2.68 -0.75 0.58; O -0.20 -1.56 -2.79; O 1.06 0.99 -3.04; O 0.76 -3.30 -0.39; Ga 1.81 2.94 -0.13", "imaginary_wavenumber_cm⁻¹": 92}, "end": {"it_is": "a fluoride ion", "its_anions": [{"atom": "F", "its_metals_(and_how_many_O_each_has)": "Ga at 2.00 Å (4 O), Ga at 2.09 Å (4 O)", "Bader_charge_e": -0.81}]}, "end_over_the_start_eV": {"r²SCAN": 0.88, "HSE06": 0.95, "DD-PBE0": 0.94, "HISS": 0.98, "HSE06, relaxed": 0.96}, "barrier_eV": {"r²SCAN": 1.79, "HSE06": 1.89, "DD-PBE0": 1.89, "HISS": 1.96, "HSE06, relaxed": 1.89}, "barrier's_range_across_methods": {"eV": 0.17, "percent_of_their_mean": 9}, "zero-point_change_eV": 0.01, "rates": {"100 °C": {"prefactor_THz": 0.2, "log10_of_the_rate_per_second": {"r²SCAN": -12.8, "HSE06": -14.2, "DD-PBE0": -14.3, "HISS": -15.2, "HSE06, relaxed": -14.3}, "range_in_decades": 2.4}, "250 °C": {"prefactor_THz": 0.21, "log10_of_the_rate_per_second": {"r²SCAN": -5.9, "HSE06": -6.8, "DD-PBE0": -6.9, "HISS": -7.6, "HSE06, relaxed": -6.9}, "range_in_decades": 1.7}, "400 °C": {"prefactor_THz": 0.21, "log10_of_the_rate_per_second": {"r²SCAN": -2.0, "HSE06": -2.8, "DD-PBE0": -2.8, "HISS": -3.4, "HSE06, relaxed": -2.9}, "range_in_decades": 1.3}}}], "barriers_of_the_other_hops_that_were_found,_in_r²SCAN_at_the_lower_cutoff_eV": [2.12, 2.28, 2.44, 2.88, 3.66], "notes": ["While its hops were searched, it settled 0.14 eV under the first search's lowest form, in r²SCAN, and they start from there."]}], "note_on_the_runs": "A run of rough relaxations has up to four, with the time of all and the steps of the longest.", "run_times": ["rough r²SCAN relaxations of a search, in our DFT code, 10 runs (171 atoms): 484 to 2,529 s each on 4 vCPUs (AMD EPYC, Intel Xeon).", "rough r²SCAN bands, with their saddles and descents, in our DFT code, 38 runs (171 atoms): 172 to 7,750 s each on 4 vCPUs (AMD EPYC, Intel Xeon).", "r²SCAN saddle search and single point, in our DFT code (171 atoms): 303 s on 8 vCPUs (Intel Xeon).", "single points in HSE06, DD-PBE0, HISS, with the search for lower states, in our DFT code, 2 runs (171 atoms): 44 to 69 s each on one H100.", "HSE06 saddle search and single point, in our DFT code (171 atoms): 41 s on one H100.", "r²SCAN relaxation and single point, in our DFT code (171 atoms): 644 s on 8 vCPUs (Intel Xeon).", "HSE06 relaxation and single point, in our DFT code (171 atoms): 25 s on one H100.", "the whole cell's rough r²SCAN force constants, by finite differences, in our DFT code, 2 runs (171 atoms): 223 to 229 s each on one H100."]}